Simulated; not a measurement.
{"property": "energy of slip along a plane", "host": "ZnS", "host_structure": "zinc-blende", "slip": "slip by 1/2[1 -1 0] on (1 1 1), in the glide set", "series": ["The slip by 1/2[1 -1 0] on (1 1 1), in the glide set in zinc-blende crystals", "Slip in zinc-blende ZnS"], "definition": "It's the generalised stacking-fault energy: the excess over the perfect crystal, for each unit of area, as the crystal above a plane slips on that below. Its highest value is the unstable fault energy, and isn't a dislocation's Peierls barrier. On the straight path the atoms and the cell relax only along the normal. Its second half mirrors its first. On the free path they also relax sideways, at right angles to the vector. No atom relaxes along the vector, and the plane keeps its smallest cell, so a lower route may exist.", "method": "r²SCAN, with plane waves and PAW, in a leaning periodic cell of 14 atoms with no vacuum, and one slip plane in its 22 Å. The learned potential PET-MAD mapped 143 shifts, up to 1.3 Å to either side of the straight path. Its lowest route gave the free path's starts. The plane waves faded out smoothly about a cutoff of 360 eV, with Gaussian smearing of 0.05 eV, and energies are taken to zero width. It was relaxed on 7×7×1 k-points, and its energy is on 12×12×1. The DFT code's search for lower electronic states ran on each final structure, and included magnetic ones. HSE06, PBEsol and LDA repeated the highest points as single points on r²SCAN's structures, at 300, 300 and 300 eV. The structures were scaled by 0.994 for PBEsol and 0.983 for LDA, which brings the pure host to that functional's own volume. HSE06 took the coarser mesh, and its energies add r²SCAN's change from that to the finer one. There is no spin–orbit coupling, and no vibration or temperature. Neighbours are listed out to 2.85 Å, or to 1.22 times the nearest one's distance if that is more.", "known_errors": "The energy of slip hasn't been checked against measurements. Cells half as long again moved six curves' tops by 0.3% on average. A search on a wider grid, with about four times the points, found no lower unbroken path for any of 20 curves drawn at random.", "geometry_r2SCAN": {"vector_in_the_printed_cells_ang": [1.906, -3.301, 0.0], "its_length_ang": 3.812, "gap_between_the_atomic_planes_ang": 0.778}, "straight_path": {"highest_energy_mJ_per_m2": {"r2SCAN": 2833, "HSE06": 2846, "PBEsol": 2827, "LDA": 3036}, "agreement": "The methods agree on the sign. They span 209, or 7% of their mean size.", "its_share_of_the_vector": 0.5, "steepest_slope_r2SCAN_GPa": 26.5, "curve_r2SCAN": {"share_of_the_vector": [0.071, 0.143, 0.214, 0.286, 0.357, 0.429, 0.5], "energy_mJ_per_m2": [271, 922, 1614, 2167, 2546, 2763, 2833], "restoring_stress_GPa": [18.88, 26.5, 23.35, 17.1, 10.86, 5.21, 0.0], "expansion_along_the_normal_ang": [0.08, 0.27, 0.46, 0.62, 0.72, 0.78, 0.8], "gap_on_the_mesh_eV": [2.86, 2.22, 1.54, 1.02, 0.7, 0.52, 0.46], "shortest_distance_across_the_plane_ang": ["S–Zn 2.15", "S–Zn 2.07", "S–Zn 2.03", "S–Zn 2.02", "S–Zn 2.02", "S–Zn 2.02", "S–Zn 2.02"]}, "at_the_highest_point_r2SCAN": {"on_the_coarser_mesh_mJ_per_m2": 2835, "nearest_inequivalent_atoms": [{"element": "S", "height_ang": -3.92, "neighbours_ang": "1 Zn at 2.300, 3 Zn at 2.343", "bader_charge_e": -0.95}, {"element": "Zn", "height_ang": -3.12, "neighbours_ang": "1 S at 2.273, 3 S at 2.343", "bader_charge_e": 1.0}, {"element": "S", "height_ang": -0.85, "neighbours_ang": "1 Zn at 2.018, 1 Zn at 2.273", "bader_charge_e": -0.89}, {"element": "Zn", "height_ang": 0.85, "neighbours_ang": "1 S at 2.018, 1 S at 2.234", "bader_charge_e": 0.83}, {"element": "S", "height_ang": 3.08, "neighbours_ang": "1 Zn at 2.234, 3 Zn at 2.346", "bader_charge_e": -0.96}, {"element": "Zn", "height_ang": 3.89, "neighbours_ang": "1 S at 2.300, 3 S at 2.346", "bader_charge_e": 0.97}], "cell_ang": [[3.812, 0.0, 0.0], [1.906, 3.301, 0.0], [-0.953, -0.55, 22.586]], "atoms_ang": ["Zn 1.906 1.100 0.522", "S 1.906 1.100 2.821", "Zn 3.812 2.201 3.640", "S 3.812 2.201 5.940", "Zn 0.000 0.000 6.743", "S 0.000 0.000 9.017", "Zn 4.764 2.751 10.708", "S 4.764 2.751 12.942", "Zn 0.953 0.550 13.754", "S 0.953 0.550 16.055", "Zn 2.859 1.650 16.873", "S 2.859 1.650 19.173", "Zn 4.764 2.751 19.991", "S 4.764 2.751 22.290"]}}, "free_path": {"highest_energy_mJ_per_m2": {"r2SCAN": 774, "HSE06": 769, "PBEsol": 805, "LDA": 885}, "agreement": "The methods agree on the sign. They span 116, or 14% of their mean size.", "its_share_of_the_vector": 0.75, "curve_r2SCAN": {"share_of_the_vector": [0.071, 0.143, 0.214, 0.286, 0.357, 0.429, 0.5, 0.571, 0.643, 0.714, 0.75, 0.786, 0.857, 0.929], "energy_mJ_per_m2": [228, 570, 752, 753, 573, 236, 12.3, 236, 573, 753, 774, 752, 570, 228], "restoring_stress_GPa": [13.45, 10.12, 3.28, -3.24, -10.0, -13.22, 0.0, 13.22, 10.0, 3.24, -0.01, -3.28, -10.12, -13.44], "expansion_along_the_normal_ang": [0.07, 0.18, 0.25, 0.24, 0.18, 0.08, 0.02, 0.08, 0.18, 0.24, 0.25, 0.25, 0.18, 0.07], "move_to_the_side_ang": [-0.09, -0.27, -0.47, -0.67, -0.86, -1.02, -1.1, -1.02, -0.86, -0.67, -0.57, -0.47, -0.27, -0.09], "gap_on_the_mesh_eV": [2.89, 2.57, 2.4, 2.41, 2.58, 2.9, 3.09, 2.9, 2.58, 2.41, 2.39, 2.4, 2.57, 2.89], "shortest_distance_across_the_plane_ang": ["S–Zn 2.20", "S–Zn 2.18", "S–Zn 2.18", "S–Zn 2.18", "S–Zn 2.18", "S–Zn 2.20", "S–Zn 2.34", "S–Zn 2.20", "S–Zn 2.18", "S–Zn 2.18", "S–Zn 2.19", "S–Zn 2.18", "S–Zn 2.18", "S–Zn 2.20"]}, "at_the_highest_point_r2SCAN": {"on_the_coarser_mesh_mJ_per_m2": 776, "nearest_inequivalent_atoms": [{"element": "S", "height_ang": -3.64, "neighbours_ang": "1 Zn at 2.322, 1 Zn at 2.333, 2 Zn at 2.339", "bader_charge_e": -0.96}, {"element": "Zn", "height_ang": -2.85, "neighbours_ang": "1 S at 2.311, 1 S at 2.333, 2 S at 2.339", "bader_charge_e": 0.98}, {"element": "S", "height_ang": -0.54, "neighbours_ang": "2 Zn at 2.189, 1 Zn at 2.311", "bader_charge_e": -0.97}, {"element": "Zn", "height_ang": 0.54, "neighbours_ang": "2 S at 2.189, 1 S at 2.297", "bader_charge_e": 0.95}, {"element": "S", "height_ang": 2.84, "neighbours_ang": "1 Zn at 2.297, 1 Zn at 2.334, 2 Zn at 2.339", "bader_charge_e": -0.97}, {"element": "Zn", "height_ang": 3.62, "neighbours_ang": "1 S at 2.322, 1 S at 2.334, 2 S at 2.339", "bader_charge_e": 0.97}], "cell_ang": [[3.812, 0.0, 0.0], [1.906, 3.301, 0.0], [0.933, 1.639, 22.035]], "atoms_ang": ["Zn 1.909 1.102 0.315", "S 1.910 1.102 2.636", "Zn 3.816 2.203 3.428", "S 3.810 2.200 5.750", "Zn 1.901 3.298 6.536", "S 1.885 3.289 8.847", "Zn 4.743 1.638 9.924", "S 4.745 1.639 12.221", "Zn 2.836 2.738 13.009", "S 2.842 2.741 15.331", "Zn 4.748 3.842 16.123", "S 4.747 3.841 18.445", "Zn 4.748 1.641 19.236", "S 0.936 1.641 21.558"]}}, "perfect_crystal_r2SCAN": {"space_group": "F-43m (216)", "unstrained_cell_to_which_the_indices_refer": {"a_ang": 5.39, "b_ang": 5.39, "c_ang": 5.39, "alpha": 90.0, "beta": 90.0, "gamma": 90.0}, "bulk_modulus_at_fixed_shape_and_sites_GPa": 79, "unstrained_gap_eV": 2.71, "atoms": [{"element": "Zn", "neighbours_ang": "4 S at 2.334", "bader_charge_e": 0.97}, {"element": "S", "neighbours_ang": "4 Zn at 2.334", "bader_charge_e": -0.97}]}, "run_times": ["r²SCAN relaxation of the perfect crystal, in the DFT code (2 atoms): 7 s on 8 vCPUs (AMD EPYC).", "a search of paths of slip on the learned potential PET-MAD (8 atoms): 27 s on 16 vCPUs (AMD EPYC).", "r²SCAN single points of the perfect crystal, in the DFT code (14 atoms): 60 s on 8 vCPUs (Intel Xeon).", "r²SCAN relaxations and single points along a slip, in the DFT code, 4 runs (14 atoms): 33 to 1,339 s each on 16 vCPUs (AMD EPYC, Intel Xeon, Intel Xeon 6975P-C).", "HSE06 single points on r²SCAN's structures, in the DFT code (14 atoms): 249 s on 16 vCPUs (Intel Xeon).", "PBEsol search for the perfect crystal's volume, in the DFT code (2 atoms): 4 s on 8 vCPUs (AMD EPYC).", "PBEsol single points on r²SCAN's structures, in the DFT code (14 atoms): 82 s on 16 vCPUs (Intel Xeon).", "LDA search for the perfect crystal's volume, in the DFT code (2 atoms): 4 s on 8 vCPUs (AMD EPYC).", "LDA single points on r²SCAN's structures, in the DFT code (14 atoms): 27 s on 16 vCPUs (AMD EPYC 9755)."]}